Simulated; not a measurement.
{"formula": "ScRu6Ga5", "space_group": "Immm", "property": "plasma frequency and Fermi velocity", "method": {"name": "r²SCAN", "program": "The DFT code and BoltzTraP2 26.3.1", "known_error": "In our tests on 28 metals, its plasma frequencies missed the measured ones by 13% in the median and were mostly too high, most of all in the magnets Fe and FeSn, at 1.7 and 2.6 times the measured."}, "notes": ["BoltzTraP2 interpolated the bands from 1331 irreducible k-points. The sums over the Fermi surface are at 300 K, without spin–orbit coupling. The plasma frequency is Drude's, unscreened. All electrons are taken to have one mean free path λ, which isn't calculated. Correlations that make electrons heavier are left out.", "These are the figures of the magnetic order that is given, and can change much with that order."], "caution": "The crystal's structure or ground state is in some doubt; see the notes after the results.", "values": {"plasma_frequency_eV": 4.47, "rms_fermi_velocity_1e5_m_per_s": 3.86, "resistivity_times_mean_free_path_1e-16_ohm_m2": 10.5, "lowest_plasma_frequency_eV": 3.86, "highest_plasma_frequency_eV": 4.95, "resistivity_times_mean_free_path_along_best_axis_1e-16_ohm_m2": 9.07, "resistivity_times_mean_free_path_along_worst_axis_1e-16_ohm_m2": 13.8, "spin_polarisation_of_current_percent": -3}, "structure": {"cell": {"a": 4.301, "b": 6.064, "c": 12.837}, "sites": [["Sc", "2a", 0, 0, 0], ["Ru", "4h", 0, 0.2322, 0.5], ["Ru", "8l", 0, 0.2606, 0.1736], ["Ga", "2d", 0.5, 0, 0.5], ["Ga", "4i", 0, 0, 0.3311], ["Ga", "4j", 0.5, 0, 0.1571]], "relaxed_in": "r²SCAN", "starting_structure": "a guess, made by putting other elements into another crystal's structure, and relaxing or resizing it with learned potentials"}, "ground_state": {"method": "r²SCAN", "program": "dft", "energy_above_hull_meV_per_atom": 0, "magnetic_order": "ferromagnetic", "kind_of_order_is_decided_in_this_method": false}, "notes_on_the_results": {"notes": ["The plasma frequency is 4.95 eV along a, 4.52 along b and 3.86 along c, with a root mean square of 4.47.", "The resistivity times λ is 9.07 × 10⁻¹⁶ Ω m² along a, 9.81 along b and 13.8 along c, with a harmonic mean of 10.5.", "The mean plasma frequency is 3.11 eV for the majority spin and 3.20 eV for the minority spin, which add in squares. In these sums the two spins have 0.23 and 0.49 states per eV and atom, with root-mean-square velocities of 4.76 and 3.35 × 10⁵ m/s. With one relaxation time, the current's spin polarisation is 3%, in favour of the minority spin.", "The remaining notes are on the crystal's structure and ground state.", "Learned potentials relaxed some other structures of this formula and put them higher, and DFT didn't calculate them, so one may still be lower.", "The magnetic order is undecided, since the lowest states are too close to rank with confidence. DFT often gives a metal weak moments that the real one lacks, so this one's may not be real.", "The ground state leaves out spin–orbit coupling, which is strong on Ru, and can change or remove the moments, and with them the order and any gap."]}, "run_times": {"this_property": ["r²SCAN single point with band energies, 9 runs (12 atoms, 540 k-points, spin-polarised): from 18 s (bands at 192 k-points) to 2.0 min (bands at 320 k-points) on 16 vCPUs, summing to 10 min.", "BoltzTraP2, band interpolation and Boltzmann transport, 4 runs (12 atoms, 18 bands): from 9 s (93 irreducible k-points) to 18 s (1,331 irreducible k-points) on 4 vCPUs (AMD EPYC), summing to 50 s.", "Together these used 2.8 vCPU-hours."]}}